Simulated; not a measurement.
{"series": "The ideal strength of MnP-type crystals in shear on (0 1 0) along [0 0 1]", "what_changes": "the crystal", "about": "These values are gathered from the members' own records, and the series may have further members that aren't given here. A pair of members is compared in the methods that have both. The methods disagree on it if two put it in opposite orders, each by more than any stated margin, and it's otherwise too close to tell if one is within that margin. Signs are counted likewise. A percentage is null where the mean size is within the margin. Agreement between methods doesn't show that they're right.", "quantities": [{"quantity": "the peak stress, in GPa", "methods_and_checks": ["The ideal strength is the first peak of the true stress against the engineering strain, along a path that keeps the cell's periodicity and the symmetry that the load leaves. It is an upper bound for a crystal with no defects, and real ones usually fail far below it. Each functional followed its own path in VASP 6.6.1 (a patched build). On the cases calculated so far, the main method missed its check against published measurements, most of them taken from abstracts or at second hand: a crystal's lowest limit in shear differed from the stress at an indenter's first pop-in by 38% (1.9 GPa) at the median of 22 crystals, and was the higher in 12, and the order was right in 83% of the pairs whose measurements differ by over 30%."], "members": [{"member": "MnP-type NiSi", "r2SCAN": 9.8, "PBEsol": 9.91, "RPBE": 8.41}, {"member": "MnP-type NiGe", "r2SCAN": 5.14, "PBEsol": 5.72, "RPBE": 4.57}, {"member": "MnP-type PtSi", "note": "In r²SCAN this structure is unstable, or nearly so, even with no load: its lowest phonon is 0.87i THz at Γ, and its stiffness's least eigenvalue 54 GPa. So the values are those of a crystal that may distort only as far as its cell and symmetry allow. The real crystal is stable. ", "r2SCAN": 10.1, "PBEsol": 10.6, "RPBE": 8.39}], "agreement": {"margin": 0.2, "all methods": {"on_each_member's_sign": {"agree": 3, "disagree": 0}, "on_each_pair's_order": {"agree": 2, "disagree": 0, "too_close_to_tell": 1}}, "PBEsol against r2SCAN": {"on_each_member's_sign": {"agree": 3, "disagree": 0}, "on_each_pair's_order": {"agree": 3, "disagree": 0}, "mean_difference": 0.397, "mean_absolute_difference_as_percent_of_the_mean_size": 4.8, "mean_absolute_difference_in_changes_between_members_as_percent_of_their_mean_size": 9.5}, "RPBE against r2SCAN": {"on_each_member's_sign": {"agree": 3, "disagree": 0}, "on_each_pair's_order": {"agree": 2, "disagree": 0, "too_close_to_tell": 1}, "mean_difference": -1.22, "mean_absolute_difference_as_percent_of_the_mean_size": 14.7, "mean_absolute_difference_in_changes_between_members_as_percent_of_their_mean_size": 23.0}}}, {"quantity": "the strain at the peak, in per cent", "methods_and_checks": ["The ideal strength is the first peak of the true stress against the engineering strain, along a path that keeps the cell's periodicity and the symmetry that the load leaves. It is an upper bound for a crystal with no defects, and real ones usually fail far below it. Each functional followed its own path in VASP 6.6.1 (a patched build). On the cases calculated so far, the main method missed its check against published measurements, most of them taken from abstracts or at second hand: a crystal's lowest limit in shear differed from the stress at an indenter's first pop-in by 38% (1.9 GPa) at the median of 22 crystals, and was the higher in 12, and the order was right in 83% of the pairs whose measurements differ by over 30%."], "members": [{"member": "MnP-type NiSi", "r2SCAN": 11.2, "PBEsol": 12.2, "RPBE": 12.1}, {"member": "MnP-type NiGe", "r2SCAN": 8.8, "PBEsol": 10.5, "RPBE": 10.5}, {"member": "MnP-type PtSi", "note": "In r²SCAN this structure is unstable, or nearly so, even with no load: its lowest phonon is 0.87i THz at Γ, and its stiffness's least eigenvalue 54 GPa. So the values are those of a crystal that may distort only as far as its cell and symmetry allow. The real crystal is stable. ", "r2SCAN": 17.5, "PBEsol": 16.2, "RPBE": 15.8}], "agreement": {"margin": 2.0, "all methods": {"on_each_member's_sign": {"agree": 3, "disagree": 0}, "on_each_pair's_order": {"agree": 2, "disagree": 0, "too_close_to_tell": 1}}, "PBEsol against r2SCAN": {"on_each_member's_sign": {"agree": 3, "disagree": 0}, "on_each_pair's_order": {"agree": 2, "disagree": 0, "too_close_to_tell": 1}, "mean_difference": 0.467, "mean_absolute_difference_as_percent_of_the_mean_size": 10.7, "mean_absolute_difference_in_changes_between_members_as_percent_of_their_mean_size": 34.5}, "RPBE against r2SCAN": {"on_each_member's_sign": {"agree": 3, "disagree": 0}, "on_each_pair's_order": {"agree": 2, "disagree": 0, "too_close_to_tell": 1}, "mean_difference": 0.3, "mean_absolute_difference_as_percent_of_the_mean_size": 11.5, "mean_absolute_difference_in_changes_between_members_as_percent_of_their_mean_size": 39.1}}}]}